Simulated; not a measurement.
{"subject": "Segregation of Nb to the Σ7 (21-30)[0001] symmetric tilt boundary of Ru (hcp)", "series": ["Guests at the Σ7 (21-30)[0001] symmetric tilt boundary of Ru (hcp), in which the guest changes", "Nb at the grain boundaries of Ru (hcp), in which the boundary changes", "Nb at the Σ7 (21-30)[0001] symmetric tilt boundary of hcp metals, in which the host changes"], "method": "Plane-wave PAW r²SCAN, at a cutoff of 450 eV, with no spin–orbit coupling, zero-point energy or entropy. The periodic cell has 108 sites and one guest for every 0.61 nm² of the boundary, 8.3 Å from its images. Its size is fixed, and its second boundary, whose atoms are held, is 12.2 Å away. The learned potential PET-MAD proposed forms at the boundary from 31 starts. r²SCAN relaxed 7 of those forms, mostly the likeliest to be lowest. The perfect crystal, in a cell of 96 sites, was searched likewise. The starts had the guest both on sites and in holes, and an atom that it replaces goes to the perfect crystal. A guest beside a vacancy wasn't tried, and a large one may lie lower there. Relaxations ran to 0.015 eV/Å, looser than the program's default, on 6 k-points with a Gaussian smearing of 0.25 eV. Each energy is a single point on 39 k-points, at a smearing of 0.15 eV, with a search for lower electronic states, extrapolated to no smearing. In those the program solves a few k-points and interpolates to the rest, which isn't its default, and the search's trials take a coarser mesh. The other cells' meshes are about as dense. The other methods are such single points on r²SCAN's lowest structures, scaled to their own volume of Ru: PBEsol (360 eV, lengths × 0.9954) and RPBE (360 eV, lengths × 1.0116). Neighbours are an element's atoms up to 1.25 times as far as its nearest. A segregation energy is a form's energy less that of the guest's lowest form in the perfect crystal, so a negative one means that the boundary binds it. Whether the guest would dissolve or precipitate isn't tested.", "known_errors": "In our tests on 14 cases in metals, twice the area moved the lowest segregation energy by 0.04 eV on average (6% of the mean size, and at most 0.20 eV), and the change in the work of separation by 0.05 eV on average (5% of the mean size, and at most 0.39 eV). Harder searches on other potentials found a form over 0.05 eV lower, in the bulk or at the boundary, in none of 40 random cases, and on the faces in 1 of 40.", "lab_check": "This sort missed its lab check, of segregation energies in metals. Differences between guests' enthalpies in one metal were off by 0.43 eV, or 139% of their measured size. The median of three of our higher-energy boundaries stood for a polycrystal. Ours is the lowest site's energy at 0 K, while a measurement is made hot, and averages over many sites.", "clean_boundary": {"method": "r²SCAN", "crystal": "hcp", "sigma": 7, "disorientation_deg": 21.79, "energy_J_m2": 1.841, "excess_volume_A": 0.29, "work_of_separation_J_m2": 5.22, "roomiest_hole_radius_A": 2.02, "roomiest_hole_radius_in_the_bulk_A": 1.89, "repeat_in_coincidence_cells": 1, "found_by": "A search of 1,330 trials on interatomic potentials, ranked by the learned PET-MAD, varied the grains' slide, the boundary's number of atoms and its repeat, at the crystal's composition. r²SCAN relaxed the lowest candidates, and this is the lowest of those that ended soundly, or the simplest that ties with it."}, "in_the_perfect_crystal": [{"form": "in place of Ru", "r²SCAN": {"site_without_the_guest": {"neighbours": "12 Ru at a mean 2.67 Å", "Voronoi_volume_A3": 13.5}, "guest_to_neighbours_A": {"Ru": [2.67, 2.67, 2.67, 2.67, 2.68, 2.68, 2.74, 2.74, 2.74, 2.74, 2.74, 2.74]}, "guest_Voronoi_volume_A3": 14.0, "largest_move_of_the_host_A": 0.04, "guest_Bader_charge_e": 1.32, "guest_Hirshfeld_moment_muB": 0.0}, "PBEsol": {"guest_Hirshfeld_moment_muB": 0.0}, "RPBE": {"guest_Hirshfeld_moment_muB": 0.0}}], "at_the_boundary": [{"form": "in place of Ru, 1.0 Å from the plane (the roomiest site)", "such_places_per_nm2": 3.28, "r²SCAN": {"site_without_the_guest": {"neighbours": "13 Ru at a mean 2.87 Å", "Voronoi_volume_A3": 16.5}, "guest_to_neighbours_A": {"Ru": [2.68, 2.73, 2.77, 2.82, 2.83, 2.92, 2.92, 2.93, 2.93, 3.01, 3.01, 3.17, 3.26]}, "guest_Voronoi_volume_A3": 17.1, "largest_move_of_the_host_A": 0.09, "guest_Bader_charge_e": 1.33, "guest_Hirshfeld_moment_muB": 0.0, "segregation_energy_eV": -1.15}, "PBEsol": {"guest_Hirshfeld_moment_muB": 0.0}, "RPBE": {"guest_Hirshfeld_moment_muB": 0.0}}, {"form": "in place of Ru, 2.7 Å from the plane", "such_places_per_nm2": 3.28, "r²SCAN": {"site_without_the_guest": {"neighbours": "11 Ru at a mean 2.69 Å", "Voronoi_volume_A3": 14.5}, "guest_to_neighbours_A": {"Ru": [2.67, 2.68, 2.73, 2.73, 2.73, 2.74, 2.75, 2.75, 2.77, 2.9, 2.93]}, "guest_Voronoi_volume_A3": 15.5, "largest_move_of_the_host_A": 0.12, "guest_Bader_charge_e": 1.34, "guest_Hirshfeld_moment_muB": 0.0, "segregation_energy_eV": -0.64}}, {"form": "in place of Ru, 0.8 Å from the plane", "such_places_per_nm2": 3.28, "r²SCAN": {"site_without_the_guest": {"neighbours": "12 Ru at a mean 2.73 Å", "Voronoi_volume_A3": 14.3}, "guest_to_neighbours_A": {"Ru": [2.63, 2.63, 2.69, 2.69, 2.71, 2.73, 2.77, 2.77, 2.87, 2.88, 2.92, 2.97]}, "guest_Voronoi_volume_A3": 14.9, "largest_move_of_the_host_A": 0.07, "guest_Bader_charge_e": 1.29, "guest_Hirshfeld_moment_muB": 0.0, "segregation_energy_eV": -0.58}}, {"form": "in place of Ru, 1.1 Å from the plane", "such_places_per_nm2": 3.28, "r²SCAN": {"site_without_the_guest": {"neighbours": "9 Ru at a mean 2.69 Å", "Voronoi_volume_A3": 15.2}, "guest_to_neighbours_A": {"Ru": [2.47, 2.63, 2.63, 2.77, 2.77, 2.78, 2.78, 2.91, 2.97, 3.04, 3.04]}, "guest_Voronoi_volume_A3": 15.8, "largest_move_of_the_host_A": 0.12, "guest_Bader_charge_e": 1.27, "guest_Hirshfeld_moment_muB": 0.0, "segregation_energy_eV": -0.57}}, {"form": "in place of Ru, 2.3 Å from the plane", "such_places_per_nm2": 3.28, "r²SCAN": {"site_without_the_guest": {"neighbours": "11 Ru at a mean 2.68 Å", "Voronoi_volume_A3": 14.2}, "guest_to_neighbours_A": {"Ru": [2.58, 2.66, 2.66, 2.68, 2.74, 2.74, 2.76, 2.76, 2.78, 2.89, 2.92]}, "guest_Voronoi_volume_A3": 15.0, "largest_move_of_the_host_A": 0.15, "guest_Bader_charge_e": 1.31, "guest_Hirshfeld_moment_muB": 0.0, "segregation_energy_eV": -0.49}}, {"form": "in place of Ru, 1.8 Å from the plane (the tightest site)", "such_places_per_nm2": 3.28, "r²SCAN": {"site_without_the_guest": {"neighbours": "11 Ru at a mean 2.64 Å", "Voronoi_volume_A3": 13.3}, "guest_to_neighbours_A": {"Ru": [2.42, 2.55, 2.57, 2.64, 2.64, 2.72, 2.76, 2.76, 2.8, 2.8, 2.95]}, "guest_Voronoi_volume_A3": 14.1, "largest_move_of_the_host_A": 0.12, "guest_Bader_charge_e": 1.29, "guest_Hirshfeld_moment_muB": 0.0, "segregation_energy_eV": -0.23}}], "lowest_form": {"segregation_energy_eV": {"r²SCAN": -1.15, "PBEsol": -1.22, "RPBE": -1.05}, "agreement": "The methods agree on the sign. In r²SCAN, PBEsol and RPBE the boundary binds the guest. They span 0.17 eV, or 14% of the largest."}, "cohesion": {"method": "The cell is parted at the weakest cut that was found for the clean boundary (others may be as weak) by 13 Å of vacuum, with a dipole correction, and relaxed. The change in the work of separation is the guest's energy on the faces less that in its lowest form at the boundary (Rice and Wang's measure), so a positive one strengthens it and a negative one embrittles it. This is ideal brittle parting, with no plasticity, and it matters only as far as the guest gathers there. r²SCAN relaxed 4 of the potential's forms on the faces. Some places that would also draw an added Ru atom out of the perfect crystal aren't counted for an added guest.", "lab_check": "This sort passed its lab check, of the sign of a guest's effect on cohesion in metals. Most of those measurements are loose, and the size of the change is unchecked.", "doubts": ["Some of these results are doubtful; see the notes after them."], "with_the_guest_in_its_lowest_form_on_or_just_under_either_face": {"form": "in place of Ru, 0.5 Å beneath the outermost plane of a face, though open to the vacuum", "r²SCAN": {"site_without_the_guest": {"neighbours": "7 Ru at a mean 2.66 Å"}, "guest_to_neighbours_A": {"Ru": [2.62, 2.63, 2.63, 2.67, 2.72, 2.72, 2.8]}, "largest_move_of_the_host_A": 0.06, "guest_Bader_charge_e": 1.1, "guest_Hirshfeld_moment_muB": 0.03, "change_in_work_function_eV": -0.15, "segregation_energy_eV": -0.82}, "PBEsol": {"guest_Hirshfeld_moment_muB": 0.0}, "RPBE": {"guest_Hirshfeld_moment_muB": 0.0}, "change_in_work_of_separation_eV_per_guest": {"r²SCAN": 0.33, "PBEsol": 0.24, "RPBE": 0.31}, "at_this_coverage": {"r²SCAN": {"J_m2": 0.09, "percent_of_the_clean_work": 1.7}}, "agreement": "The methods agree on the sign. In r²SCAN, PBEsol and RPBE it raises the work of separation of the boundary. They span 0.09 eV, or 27% of the largest."}, "with_the_guest_left_where_that_cut_finds_it": {"form": "in place of Ru, 0.7 Å beneath the outermost plane of a face, though open to the vacuum", "r²SCAN": {"site_without_the_guest": {"neighbours": "8 Ru at a mean 2.63 Å"}, "guest_to_neighbours_A": {"Ru": [2.65, 2.65, 2.67, 2.67, 2.71, 2.72, 2.75, 2.76]}, "largest_move_of_the_host_A": 0.07, "guest_Bader_charge_e": 1.16, "guest_Hirshfeld_moment_muB": 0.07, "change_in_work_function_eV": -0.11, "segregation_energy_eV": -0.6}, "PBEsol": {"guest_Hirshfeld_moment_muB": 0.0}, "RPBE": {"guest_Hirshfeld_moment_muB": 0.02}, "change_in_work_of_separation_eV_per_guest": {"r²SCAN": 0.55, "PBEsol": 0.45, "RPBE": 0.5}, "at_this_coverage": {"r²SCAN": {"J_m2": 0.14, "percent_of_the_clean_work": 2.8}}, "agreement": "The methods agree on the sign. In r²SCAN, PBEsol and RPBE it raises the work of this parting, which isn't the easiest. They span 0.10 eV, or 18% of the largest."}, "notes_on_the_results": {"doubts": ["In r²SCAN, PBEsol and RPBE, on the faces, the cell without the guest is magnetic, which may be an artefact."]}}, "structure": {"about": "The lowest form at the boundary, relaxed in r²SCAN, in Å, from the guest outwards. The boundary is normal to z.", "cell": [[4.262, 7.154, 0.0], [-4.262, 7.154, 0.0], [0.0, 0.0, 24.483]], "atoms": "Nb 0.00 0.00 0.00; Ru 0.00 -2.67 -0.16; Ru 0.00 2.37 1.35; Ru 0.00 2.26 -1.60; Ru 2.14 0.87 1.62; Ru -2.14 0.87 1.62; Ru 2.16 -1.66 1.05; Ru -2.16 -1.66 1.05; Ru 2.15 0.76 -1.84; Ru -2.15 0.76 -1.84; Ru 2.15 -1.62 -1.34; Ru -2.15 -1.62 -1.34; Ru 0.00 0.32 3.16; Ru 0.00 -2.20 2.40; Ru 0.00 0.25 -3.43; Ru 0.00 -2.27 -2.69; Ru -2.12 2.87 -0.14; Ru 2.12 2.87 -0.14; Ru 2.13 -1.18 3.56; Ru -2.13 -1.18 3.56; Ru 0.00 4.48 -0.17; Ru 2.13 -1.27 -3.87; Ru -2.12 -1.27 -3.87; Ru 2.14 3.40 2.58; Ru -2.14 3.40 2.58; Ru 2.14 3.32 -2.83; Ru -2.14 3.32 -2.83; Ru 0.00 -4.78 1.34; Ru 0.00 2.89 4.05; Ru -2.13 1.35 4.31; Ru 2.13 1.35 4.31; Ru 0.00 2.82 -4.30; Ru 0.00 -4.93 -1.55; Ru 2.13 1.29 -4.58; Ru -2.13 1.29 -4.58; Ru 0.00 -1.69 5.02; Ru 0.00 4.95 2.42; Ru 0.00 4.87 -2.72; Ru 0.00 -1.79 -5.30; Ru 0.00 0.84 5.79; Ru 0.00 -4.26 4.05; Ru 0.00 0.76 -6.06; Ru 0.00 -4.34 -4.31; Ru -2.13 -3.23 5.26; Ru 2.13 -3.23 5.26; Ru 2.13 -0.68 6.20; Ru -2.13 -0.68 6.20; Ru 2.13 -3.32 -5.54; Ru -2.13 -3.32 -5.54; Ru 2.13 -0.77 -6.46; Ru -2.13 -0.77 -6.46; Ru 0.00 7.05 0.27; Ru 0.00 5.46 5.02; Ru 2.13 1.87 6.95; Ru -2.13 1.87 6.95; Ru 0.00 -6.83 3.12; Ru 0.00 3.40 6.72; Ru 0.00 5.37 -5.31; Ru 0.00 -3.76 6.72; Ru 0.00 -6.92 -3.44; Ru 0.00 3.30 -7.00; Ru -2.13 1.77 -7.24; Ru 2.13 1.77 -7.24; Ru 0.00 -1.21 7.68; Ru 0.00 -3.85 -6.99; Ru 0.00 -1.28 -7.94; Ru 0.00 1.35 8.38; Ru 0.00 -6.31 5.79; Ru -2.13 -2.74 7.95; Ru 2.13 -2.74 7.95; Ru 0.00 1.25 -8.69; Ru 0.00 -6.39 -6.06; Ru 2.13 -2.82 -8.20; Ru -2.13 -2.82 -8.20; Ru 2.13 -0.16 8.83; Ru -2.13 -0.16 8.83; Ru 2.13 -0.27 -9.15; Ru -2.13 -0.27 -9.15; Ru 0.00 5.94 7.68; Ru 0.00 5.88 -7.95; Ru 0.00 -3.22 9.43; Ru -2.13 2.36 9.54; Ru 2.13 2.36 9.54; Ru 0.00 -5.80 8.38; Ru 0.00 3.93 9.43; Ru 0.00 -3.33 -9.67; Ru -2.13 2.27 -9.85; Ru 2.13 2.27 -9.85; Ru 0.00 3.82 -9.67; Ru 0.00 -0.67 10.45; Ru 0.00 -5.91 -8.69; Ru 0.00 -0.82 -10.64; Ru 0.00 1.69 10.90; Ru -2.13 -2.13 10.71; Ru 2.13 -2.13 10.71; Ru 0.00 1.72 -11.20; Ru -2.13 -2.31 -10.91; Ru 2.13 -2.31 -10.91; Ru -2.13 0.16 -11.98; Ru 2.13 0.16 -11.98; Ru 0.00 -5.46 10.90; Ru 0.00 6.48 10.45; Ru 0.00 6.34 -10.64; Ru 0.00 -2.81 12.11; Ru 0.00 -5.44 -11.20; Ru -2.13 2.74 12.07; Ru 2.13 2.75 12.07; Ru 0.00 4.34 12.11"}, "run_times": ["relaxations with the learned potential PET-MAD, which propose the guest's sites, 3 runs (96 to 108 atoms): 93 to 211 s each on 16 vCPUs (AMD EPYC).", "r²SCAN relaxation, 13 runs (96 to 108 atoms): 79 to 529 s each on 8 vCPUs (AMD EPYC, Intel Xeon).", "r²SCAN single point, with a search for lower electronic states, in the DFT code, 2 runs (96 atoms): 659 to 1,856 s each on 8 vCPUs (AMD EPYC, Intel Xeon).", "PBEsol stresses of the perfect crystal, for its lattice, in the DFT code (2 atoms): 13 s on 16 vCPUs (AMD EPYC).", "PBEsol single point, with a search for lower electronic states, in the DFT code, 4 runs (96 to 108 atoms): 295 to 976 s each on 8 vCPUs (AMD EPYC, Intel Xeon).", "RPBE stresses of the perfect crystal, for its lattice, in the DFT code (2 atoms): 13 s on 16 vCPUs (AMD EPYC).", "RPBE single point, with a search for lower electronic states, in the DFT code, 4 runs (96 to 108 atoms): 255 to 671 s each on 8 vCPUs (AMD EPYC, Intel Xeon).", "r²SCAN single point, with a search for lower electronic states, in the DFT code, 2 runs (108 atoms): 38 to 113 s each on one H200.", "r²SCAN single point, with a search for lower electronic states, in the DFT code, 6 runs (108 atoms): 594 to 1,525 s each on 16 vCPUs (AMD EPYC, Intel Xeon).", "r²SCAN relaxation, in which at least one calculation stopped for want of memory: 272 s on 8 vCPUs (AMD EPYC).", "r²SCAN relaxation (108 atoms): 410 s on 16 vCPUs (AMD EPYC).", "r²SCAN relaxation, 5 runs (108 atoms): 25 to 33 s each on one H100.", "r²SCAN single point, with a search for lower electronic states, in the DFT code, 3 runs (108 atoms): 129 to 139 s each on one H100.", "PBEsol single point, with a search for lower electronic states, in the DFT code, 2 runs (108 atoms): 51 to 58 s each on one H100.", "PBEsol single point, with a search for lower electronic states, in the DFT code (108 atoms): 59 s on one H200.", "RPBE single point, with a search for lower electronic states, in the DFT code, 2 runs (108 atoms): 52 to 61 s each on one H100.", "RPBE single point, with a search for lower electronic states, in the DFT code (108 atoms): 53 s on one H200."]}